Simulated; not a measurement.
{"material": "P4/mbm Mo₃B₂(100) on 6H SiC(10-10)", "family": "metals on semiconductors and insulators", "design": {"substrate": "SiC 6H", "film": "Mo3B2", "fit": 1}, "method": "One abrupt interface between two stoichiometric slabs in vacuum, at 0 K, with the film strained to the substrate. Indices are on the axes of each space group's standard setting. Each crystal was relaxed beforehand in r²SCAN+rVV10 in VASP. The learned potential PET-MAD ranked its faces and endings, and with D3 chose the arrangement, and but for magnetic metals and some other magnets set the film's thinning and inner displacements and each slab's far face, which DFT holds as they are. r²SCAN+rVV10 in our DFT code (PAW, 480 eV, dipole correction) relaxed up to 6 Å on each side of the interface, and the same atoms of each slab alone, for up to three pairs of endings. The values are those of the pair with the highest work of separation less the cost of its two cuts, which is the potential's less what the bare slabs gain in DFT. Band edges are those of the unstrained bulk crystals in HSE06, plus any spin–orbit shift from r²SCAN in VASP, lined up by the atoms' potentials in each slab's middle, and followed to the interface along any field there.", "check_against_measurements": {"summary": "The barriers were compared with published measurements on 249 pairs, whatever face was measured and with a pair's two barriers related by its measured gap, and were 0.45 eV off for electrons and 0.53 for holes (root mean square), with the largest misses on wide gaps. Their differences between two substrates under one metal beat predicting none, though for electrons only narrowly without the gaps of over 5 eV, but those between two metals on one substrate didn't: they were 0.44 eV off against 0.38, though 70% of those measured at 0.2 eV or more had the right sign. The works were compared with those of 62 pairs, mostly from liquid drops on ceramics or glass and then raised by 28% (the median by which the solid metals' calculated surface energies exceed their liquids' measured surface tensions), and were 0.76 J/m² too high on average, most of all on nitrides, SiC and diamond, and their differences were worse than predicting none (1.04 against 0.54 J/m²). The dipole is unchecked. Where two metals' barriers were calculated to differ by 0.65 eV or more, the measured difference was typically a third of that, so a ranking of metals is the calculation's, and may not hold in real contacts. The 25 electron barriers that were calculated at 0.6 eV or less, with 1.5 eV or more for holes, were 0.5 eV too low on average. About a fifth of the library was added after this comparison: most of its magnets, ordered alloys and semimetals, every crystal of over 24 atoms, and those with Pr, Nd or a noble gas. Eleven electron barriers with those metals, seven of them Cr's, were then 0.77 eV off, or 0.43 without Cr on BN, which was 2.2 eV too low. Three more were stopped unfinished.", "properties": {"electron barrier": {"bar": "missed, with an error in a change of substrate of 0.63 eV, against a bar of 0.40 and 1.31 for predicting no change", "least_change_taken_as_resolved": "0.65 eV"}, "hole barrier": {"bar": "missed, with an error in a change of substrate of 0.80 eV, against a bar of 0.40 and 1.71 for predicting no change", "least_change_taken_as_resolved": "0.8 eV"}}, "failed": {"a barrier's change between two metals on one substrate": "an error of 0.44 eV, against a bar of 0.40 and 0.38 for predicting no change", "work of separation": "an error in a change of 1.04 J/m², against a bar of 0.45 and 0.54 for predicting no change"}}, "known_limit": "Against measurements of liquid metals on crystals with a gap, this method's works of separation did worse than predicting no change. They are those of ideal, clean faces, and can be many times the measured ones, above all on diamond, SiC and nitrides.", "warnings": ["Nothing tests how far the two crystals would react in time, or whether this interface could be grown. Other faces, endings or oxygen contents can give very different values."], "caution": "Some of these results are doubtful; see the notes after them.", "substrate": {"formula": "SiC", "space_group": "P6_3mc (6H)", "lattice_lengths_A": [3.074, 3.074, 15.086], "face": "(10-10)", "cells_in_the_ending": 1, "outer_planes_before_relaxing": "Si₂C₂, Si₂C₂ at 0.9 Å, Si₂C₂ at 1.8 Å, Si₂C₂ at 2.7 Å", "on_the_relaxed_bare_face": "each element's outermost atom lies at a depth of 0.0 Å for C and 0.1 Å for Si", "hse06_gap_eV": 2.91, "r2scan_rvv10_gap_without_spin_orbit_coupling_eV": 2.36, "spin_orbit_coupling_included": false, "bare_ionisation_energy_eV": 6.43, "bare_electron_affinity_eV": 3.51}, "film": {"formula": "Mo3B2", "space_group": "P4/mbm", "lattice_lengths_A": [6.01, 6.01, 3.142], "face": "(100)", "cells_in_the_ending": 1, "outer_planes_before_relaxing": "Mo, B at 0.4 Å, Mo at 1.0 Å, B at 1.7 Å", "on_the_relaxed_bare_face": "each element's outermost atom lies at a depth of 0.0 Å for Mo and 0.3 Å for B", "note": "The lattice lengths are the unstrained crystal's, and the bare levels the strained film's.", "bare_work_function_eV": 4.55}, "fit": "5 cells of Mo₃B₂(100) on 2 of SiC(10-10), with [010] along [1-210], in 92.8 Å² and 268 atoms; the film is strained by +2.3% and −4.0% in the plane and +0.7% along its normal", "values": {"electron_barrier_eV": 1.27, "hole_barrier_eV": 1.64, "work_of_separation_J_per_m2": 3.92, "shortest_distance_across_A": 1.6, "interface_dipole_eV": -0.24}, "standard_errors": {"work_of_separation_J_per_m2": 0.07, "electron_barrier_eV": 0.05, "hole_barrier_eV": 0.05, "interface_dipole_eV": 0.31}, "definitions": {"electron_barrier_eV": "The substrate's conduction edge less the Fermi level.", "hole_barrier_eV": "The Fermi level less the substrate's valence edge.", "work_of_separation_J_per_m2": "The energy to part the interface into two relaxed slabs, with the film still strained.", "shortest_distance_across_A": "The shortest distance between an atom of the substrate and one of the film.", "interface_dipole_eV": "How far joining raises the film's levels against the substrate's, from where a common vacuum level puts them.", "standard_errors": "Rough allowances for tied endings, a field in a slab, charge in r²SCAN's bands or a semimetal's gap on the k-mesh. They aren't statistical, and leave out the method's own error."}, "search": ["the learned potential PET-MAD, with D3's dispersion, relaxed 72 placings of 9 pairs of endings, and has a work of separation of 3.87 J/m² for this one", "SiC ends, before relaxing and in one cell of its face, in Si₂C₂, Si₂C₂ at 0.9 Å, Si₂C₂ at 1.8 Å, Si₂C₂ at 2.7 Å", "Mo₃B₂ ends, before relaxing and in one cell of its face, in Mo, B at 0.4 Å, Mo at 1.0 Å, B at 1.7 Å"], "other_endings": ["in the same DFT with Mo₃B₂ ending in Mo, B at 0.7 Å, Mo at 1.0 Å, Mo at 2.0 Å, which ranks 0.05 J/m² behind: electron barrier 1.37 eV, hole barrier 1.54 eV, dipole −0.85 eV and work of separation 4.06 J/m², with a bare work function of 4.03 eV for Mo₃B₂ and B–C nearest across (its joined cell's furthest atom, of B, moved 1.53 Å; less sure, for a field in a slab, states deep in a bare slab's gap, a rearranged joined cell, a rearranged bare slab and the start of a reaction or of mixing)", "in the same DFT with Mo₃B₂ ending in B, Mo at 0.4 Å, Mo at 1.3 Å, B at 1.7 Å, which ranks 0.41 J/m² behind: electron barrier 1.37 eV, hole barrier 1.54 eV, dipole −0.30 eV and work of separation 3.70 J/m², with a bare work function of 4.58 eV for Mo₃B₂ and B–C nearest across (its joined cell's furthest atom, of B, moved 0.88 Å; less sure, for a field in a slab and states deep in a bare slab's gap)", "another pair of endings ties with the first, in this ranking or in the potential's alone, so its values could have come first"], "bonding": "shortest distance across 1.60 Å (B–C, the film's atom first); contacts within 1.17 times their covalent radii and 0.7 Å of both atoms' shortest: B–C 2.2 per nm² at 1.60–1.62 Å, B–Si 2.2 per nm² at 1.96–2.05 Å, Mo–C 8.6 per nm² at 2.09–2.64 Å, Mo–Si 9.7 per nm² at 2.36–2.70 Å", "structure": {"cell_A": [[6.149, 0.0, 0.0], [0.0, 15.086, 0.0], [0.0, 0.0, 43.2]], "symbols": "Si Si C C Si Si C C Si Si C C Si Si C C Si Si C C Si Si C C Si Si C C Si Si C C Si Si C C Si Si C C Si Si C C Si Si C C Si Si C C Si Si C C Si Si C C Si Si C C Si Si C C Si Si C C Si Si C C Si Si C C Si Si C C Si Si C C Si Si C C Si Si C C Si Si C C Si Si C C Si Si C C Si Si C C Si Si C C Si Si C C Si Si C C Si Si C C Si Si C C Si Si C C Si Si C C Si Si C C Si Si C C Si Si C C Si Si C C Si Si C C Si Si C C Si Si C C Mo B Mo B Mo Mo B Mo B Mo Mo B Mo B Mo Mo B Mo B Mo Mo B Mo B Mo Mo B Mo B Mo Mo B Mo B Mo Mo B Mo B Mo Mo B Mo B Mo Mo B Mo B Mo Mo B Mo B Mo Mo B Mo B Mo Mo B Mo B Mo Mo B Mo B Mo Mo B Mo B Mo Mo B Mo B Mo Mo B Mo B Mo Mo B Mo B Mo Mo B Mo B Mo Mo B Mo B Mo", "substrate_atoms": 168, "positions_from_the_learned_potential_A": [[1.54, 5.04, 6.66], [1.53, 10.2, 6.93], [1.53, 6.83, 6.8], [1.54, 11.92, 6.69], [6.15, 0.13, 7.82], [6.14, 7.48, 7.49], [6.14, 9.38, 7.52], [0.0, 1.85, 7.7], [1.54, 12.54, 8.4], [1.54, 2.52, 8.4], [1.54, 14.41, 8.43], [1.54, 4.38, 8.47], [0.0, 5.03, 9.33], [6.15, 10.07, 9.36], [6.15, 6.91, 9.34], [6.15, 11.94, 9.34], [1.54, 0.03, 10.26], [1.54, 7.53, 10.21], [1.54, 9.43, 10.22], [1.54, 1.9, 10.24], [3.07, 12.57, 11.11], [3.07, 2.52, 11.11], [3.07, 14.45, 11.11], [3.07, 4.41, 11.11], [1.54, 5.03, 12.0], [1.54, 10.06, 12.0], [1.54, 6.92, 12.0], [1.54, 11.95, 12.0], [0.0, 0.0, 12.89], [0.0, 7.55, 12.89], [0.0, 9.44, 12.89], [0.0, 1.9, 12.89], [1.54, 12.57, 13.77], [1.54, 2.52, 13.77], [1.54, 14.46, 13.77], [1.54, 4.41, 13.77], [0.0, 5.03, 14.66], [0.0, 10.06, 14.66], [0.0, 6.92, 14.66], [0.0, 11.95, 14.66], [1.54, 0.0, 15.55], [1.54, 7.55, 15.55], [1.54, 9.44, 15.55], [1.54, 1.9, 15.55], [3.07, 12.57, 16.44], [3.07, 2.52, 16.44], [3.07, 14.46, 16.44], [3.07, 4.41, 16.44], [1.54, 5.03, 17.32], [1.54, 10.06, 17.32], [1.54, 6.92, 17.32], [1.54, 11.95, 17.32], [0.0, 0.0, 18.21], [0.0, 7.55, 18.21], [0.0, 9.44, 18.21], [0.0, 1.9, 18.21], [1.54, 12.57, 19.1], [1.54, 2.52, 19.1], [1.54, 14.46, 19.1], [1.54, 4.41, 19.1], [0.01, 5.04, 19.99], [6.14, 10.06, 19.98], [6.14, 6.92, 19.99], [0.0, 11.95, 19.94], [1.55, 0.0, 20.86], [1.51, 7.56, 20.89], [1.51, 9.44, 20.89], [1.57, 1.89, 20.87], [3.07, 12.53, 21.75], [3.09, 2.53, 21.76], [3.09, 14.42, 21.73], [3.06, 4.41, 21.79], [1.54, 5.1, 22.75], [1.48, 10.03, 22.72], [1.49, 6.96, 22.7], [1.51, 11.9, 22.61], [0.06, 15.05, 23.57], [6.07, 7.57, 23.61], [6.08, 9.41, 23.58], [0.1, 1.87, 23.49], [1.21, 12.43, 24.36], [1.53, 2.66, 24.41], [1.62, 14.34, 24.48], [1.52, 4.56, 24.56], [4.61, 5.04, 6.66], [4.61, 10.2, 6.93], [4.61, 6.83, 6.8], [4.61, 11.92, 6.69], [3.07, 0.13, 7.82], [3.07, 7.48, 7.49], [3.07, 9.38, 7.52], [3.08, 1.85, 7.7], [4.61, 12.54, 8.4], [4.61, 2.52, 8.4], [4.61, 14.41, 8.43], [4.61, 4.38, 8.47], [3.08, 5.03, 9.33], [3.07, 10.07, 9.36], [3.07, 6.91, 9.34], [3.07, 11.94, 9.34], [4.61, 0.03, 10.26], [4.61, 7.53, 10.21], [4.61, 9.43, 10.22], [4.61, 1.9, 10.24], [6.15, 12.57, 11.11], [6.15, 2.52, 11.11], [6.15, 14.45, 11.11], [0.0, 4.41, 11.11], [4.61, 5.03, 12.0], [4.61, 10.06, 12.0], [4.61, 6.92, 12.0], [4.61, 11.95, 12.0], [3.07, 0.0, 12.89], [3.07, 7.55, 12.89], [3.07, 9.44, 12.89], [3.07, 1.9, 12.89], [4.61, 12.57, 13.77], [4.61, 2.52, 13.77], [4.61, 14.46, 13.77], [4.61, 4.41, 13.77], [3.07, 5.03, 14.66], [3.07, 10.06, 14.66], [3.07, 6.92, 14.66], [3.07, 11.95, 14.66], [4.61, 0.0, 15.55], [4.61, 7.55, 15.55], [4.61, 9.44, 15.55], [4.61, 1.9, 15.55], [6.15, 12.57, 16.44], [6.15, 2.52, 16.44], [6.15, 14.46, 16.44], [6.15, 4.41, 16.44], [4.61, 5.03, 17.32], [4.61, 10.06, 17.32], [4.61, 6.92, 17.32], [4.61, 11.95, 17.32], [3.07, 0.0, 18.21], [3.07, 7.55, 18.21], [3.07, 9.44, 18.21], [3.07, 1.9, 18.21], [4.61, 12.57, 19.1], [4.61, 2.52, 19.1], [4.61, 14.46, 19.1], [4.61, 4.41, 19.1], [3.06, 5.03, 20.0], [3.06, 10.05, 19.99], [3.05, 6.92, 20.0], [3.07, 11.94, 19.98], [4.64, 0.0, 20.87], [4.6, 7.56, 20.86], [4.61, 9.44, 20.85], [4.63, 1.9, 20.88], [0.02, 12.57, 21.69], [0.04, 2.54, 21.73], [0.03, 14.46, 21.77], [0.03, 4.43, 21.78], [4.61, 5.08, 22.63], [4.61, 10.04, 22.65], [4.57, 6.95, 22.63], [4.64, 11.92, 22.53], [3.1, 15.01, 23.46], [3.04, 7.66, 23.5], [3.06, 9.52, 23.49], [3.08, 1.83, 23.54], [4.95, 12.52, 24.23], [4.72, 2.59, 24.25], [4.65, 14.47, 24.45], [4.66, 4.47, 24.34], [0.39, 9.96, 36.54], [4.97, 8.45, 36.2], [2.51, 8.45, 35.78], [0.12, 8.45, 34.93], [4.46, 9.96, 34.61], [1.47, 9.96, 33.77], [3.18, 8.45, 33.36], [5.57, 8.45, 32.65], [1.8, 8.45, 32.01], [3.55, 9.96, 31.64], [0.48, 9.95, 30.69], [4.88, 8.44, 30.27], [2.53, 8.43, 29.64], [0.13, 8.44, 28.92], [4.59, 9.93, 28.49], [1.42, 9.94, 27.66], [3.22, 8.44, 27.33], [5.7, 8.44, 26.16], [1.94, 8.36, 26.08], [3.42, 9.88, 25.56], [0.39, 12.97, 36.54], [4.97, 11.47, 36.2], [2.51, 11.46, 35.78], [0.12, 11.47, 34.93], [4.46, 12.98, 34.61], [1.47, 12.97, 33.77], [3.18, 11.47, 33.36], [5.57, 11.46, 32.65], [1.8, 11.47, 32.01], [3.55, 12.97, 31.64], [0.47, 12.95, 30.72], [4.87, 11.43, 30.29], [2.5, 11.41, 29.64], [0.1, 11.44, 28.94], [4.52, 12.95, 28.56], [1.34, 12.98, 27.78], [3.19, 11.46, 27.27], [5.59, 11.51, 26.43], [1.78, 11.49, 26.06], [3.27, 13.15, 25.79], [0.39, 0.91, 36.54], [4.97, 14.48, 36.2], [2.51, 14.48, 35.78], [0.12, 14.48, 34.93], [4.46, 0.91, 34.61], [1.47, 0.91, 33.77], [3.18, 14.48, 33.36], [5.57, 14.48, 32.65], [1.8, 14.48, 32.01], [3.55, 0.91, 31.64], [0.47, 0.9, 30.75], [4.87, 14.45, 30.35], [2.48, 14.45, 29.72], [0.06, 14.46, 29.02], [4.51, 0.89, 28.68], [1.36, 0.9, 27.86], [3.11, 14.53, 27.45], [5.49, 14.49, 26.66], [1.59, 14.6, 26.09], [3.47, 1.0, 25.84], [0.39, 3.92, 36.54], [4.97, 2.41, 36.2], [2.51, 2.41, 35.78], [0.12, 2.41, 34.93], [4.46, 3.92, 34.61], [1.47, 3.92, 33.77], [3.18, 2.41, 33.36], [5.57, 2.41, 32.65], [1.8, 2.41, 32.01], [3.55, 3.92, 31.64], [0.47, 3.94, 30.75], [4.87, 2.44, 30.35], [2.49, 2.44, 29.75], [0.08, 2.43, 29.04], [4.57, 3.96, 28.59], [1.35, 3.96, 27.87], [3.14, 2.44, 27.52], [5.56, 2.39, 26.73], [1.75, 2.38, 26.33], [3.39, 3.96, 25.92], [0.39, 6.94, 36.54], [4.97, 5.43, 36.2], [2.51, 5.43, 35.78], [0.12, 5.43, 34.93], [4.46, 6.94, 34.61], [1.47, 6.94, 33.77], [3.18, 5.43, 33.36], [5.57, 5.43, 32.65], [1.8, 5.43, 32.01], [3.55, 6.94, 31.64], [0.49, 6.96, 30.71], [4.88, 5.47, 30.32], [2.5, 5.48, 29.69], [0.11, 5.47, 29.02], [4.6, 6.94, 28.51], [1.36, 6.93, 27.64], [3.12, 5.45, 27.44], [5.77, 5.2, 25.96], [1.79, 5.37, 25.95], [3.61, 6.87, 25.78]], "relaxed_positions_A": [[1.54, 5.04, 6.66], [1.53, 10.2, 6.93], [1.53, 6.83, 6.8], [1.54, 11.92, 6.69], [6.15, 0.13, 7.82], [6.14, 7.48, 7.49], [6.14, 9.38, 7.52], [0.0, 1.85, 7.7], [1.54, 12.54, 8.4], [1.54, 2.52, 8.4], [1.54, 14.41, 8.43], [1.54, 4.38, 8.47], [0.0, 5.03, 9.33], [6.15, 10.07, 9.36], [6.15, 6.91, 9.34], [6.15, 11.94, 9.34], [1.54, 0.03, 10.26], [1.54, 7.53, 10.21], [1.54, 9.43, 10.22], [1.54, 1.9, 10.24], [3.07, 12.57, 11.11], [3.07, 2.52, 11.11], [3.07, 14.45, 11.11], [3.07, 4.41, 11.11], [1.54, 5.03, 12.0], [1.54, 10.06, 12.0], [1.54, 6.92, 12.0], [1.54, 11.95, 12.0], [0.0, 0.0, 12.89], [0.0, 7.55, 12.89], [0.0, 9.44, 12.89], [0.0, 1.9, 12.89], [1.54, 12.57, 13.77], [1.54, 2.52, 13.77], [1.54, 14.46, 13.77], [1.54, 4.41, 13.77], [0.0, 5.03, 14.66], [0.0, 10.06, 14.66], [0.0, 6.92, 14.66], [0.0, 11.95, 14.66], [1.54, 0.0, 15.55], [1.54, 7.55, 15.55], [1.54, 9.44, 15.55], [1.54, 1.9, 15.55], [3.07, 12.57, 16.44], [3.07, 2.52, 16.44], [3.07, 14.46, 16.44], [3.07, 4.41, 16.44], [1.54, 5.03, 17.32], [1.54, 10.06, 17.32], [1.54, 6.92, 17.32], [1.54, 11.95, 17.32], [0.0, 0.0, 18.21], [0.0, 7.55, 18.21], [0.0, 9.44, 18.21], [0.0, 1.9, 18.21], [1.54, 12.57, 19.1], [1.54, 2.52, 19.1], [1.54, 14.46, 19.1], [1.54, 4.41, 19.1], [0.01, 5.04, 20.0], [6.14, 10.06, 19.98], [6.14, 6.92, 19.99], [0.01, 11.95, 19.95], [1.55, 0.01, 20.86], [1.51, 7.56, 20.9], [1.51, 9.44, 20.89], [1.56, 1.9, 20.87], [3.07, 12.54, 21.76], [3.08, 2.54, 21.76], [3.09, 14.43, 21.73], [3.05, 4.42, 21.82], [1.53, 5.1, 22.77], [1.49, 10.04, 22.71], [1.48, 6.96, 22.72], [1.52, 11.91, 22.62], [0.05, 15.05, 23.58], [6.07, 7.6, 23.62], [6.09, 9.44, 23.57], [0.08, 1.88, 23.5], [1.24, 12.41, 24.39], [1.51, 2.64, 24.46], [1.62, 14.34, 24.46], [1.47, 4.53, 24.61], [4.61, 5.04, 6.66], [4.61, 10.2, 6.93], [4.61, 6.83, 6.8], [4.61, 11.92, 6.69], [3.07, 0.13, 7.82], [3.07, 7.48, 7.49], [3.07, 9.38, 7.52], [3.08, 1.85, 7.7], [4.61, 12.54, 8.4], [4.61, 2.52, 8.4], [4.61, 14.41, 8.43], [4.61, 4.38, 8.47], [3.08, 5.03, 9.33], [3.07, 10.07, 9.36], [3.07, 6.91, 9.34], [3.07, 11.94, 9.34], [4.61, 0.03, 10.26], [4.61, 7.53, 10.21], [4.61, 9.43, 10.22], [4.61, 1.9, 10.24], [6.15, 12.57, 11.11], [6.15, 2.52, 11.11], [6.15, 14.45, 11.11], [0.0, 4.41, 11.11], [4.61, 5.03, 12.0], [4.61, 10.06, 12.0], [4.61, 6.92, 12.0], [4.61, 11.95, 12.0], [3.07, 0.0, 12.89], [3.07, 7.55, 12.89], [3.07, 9.44, 12.89], [3.07, 1.9, 12.89], [4.61, 12.57, 13.77], [4.61, 2.52, 13.77], [4.61, 14.46, 13.77], [4.61, 4.41, 13.77], [3.07, 5.03, 14.66], [3.07, 10.06, 14.66], [3.07, 6.92, 14.66], [3.07, 11.95, 14.66], [4.61, 0.0, 15.55], [4.61, 7.55, 15.55], [4.61, 9.44, 15.55], [4.61, 1.9, 15.55], [6.15, 12.57, 16.44], [6.15, 2.52, 16.44], [6.15, 14.46, 16.44], [6.15, 4.41, 16.44], [4.61, 5.03, 17.32], [4.61, 10.06, 17.32], [4.61, 6.92, 17.32], [4.61, 11.95, 17.32], [3.07, 0.0, 18.21], [3.07, 7.55, 18.21], [3.07, 9.44, 18.21], [3.07, 1.9, 18.21], [4.61, 12.57, 19.1], [4.61, 2.52, 19.1], [4.61, 14.46, 19.1], [4.61, 4.41, 19.1], [3.06, 5.04, 20.01], [3.06, 10.06, 19.99], [3.05, 6.92, 20.0], [3.07, 11.94, 19.98], [4.64, 0.01, 20.87], [4.6, 7.57, 20.86], [4.61, 9.45, 20.85], [4.62, 1.9, 20.89], [0.02, 12.56, 21.69], [0.03, 2.55, 21.74], [0.03, 14.46, 21.78], [0.01, 4.43, 21.81], [4.6, 5.1, 22.65], [4.61, 10.05, 22.64], [4.59, 6.96, 22.62], [4.64, 11.93, 22.53], [3.11, 15.03, 23.46], [3.05, 7.64, 23.52], [3.07, 9.5, 23.49], [3.08, 1.86, 23.55], [4.93, 12.47, 24.25], [4.7, 2.61, 24.29], [4.64, 14.46, 24.48], [4.61, 4.6, 24.42], [0.41, 9.85, 36.58], [4.99, 8.34, 36.25], [2.53, 8.34, 35.82], [0.14, 8.34, 34.98], [4.48, 9.85, 34.66], [1.49, 9.85, 33.81], [3.2, 8.34, 33.41], [5.59, 8.34, 32.69], [1.82, 8.34, 32.05], [3.57, 9.85, 31.69], [0.51, 9.84, 30.74], [4.9, 8.35, 30.3], [2.55, 8.34, 29.64], [0.14, 8.35, 28.95], [4.58, 9.83, 28.51], [1.43, 9.82, 27.68], [3.24, 8.33, 27.29], [5.72, 8.33, 26.19], [1.92, 8.22, 26.04], [3.45, 9.79, 25.57], [0.41, 12.87, 36.58], [4.99, 11.36, 36.25], [2.53, 11.36, 35.82], [0.14, 11.36, 34.98], [4.48, 12.87, 34.66], [1.49, 12.87, 33.81], [3.2, 11.36, 33.41], [5.59, 11.36, 32.69], [1.82, 11.36, 32.05], [3.57, 12.87, 31.69], [0.5, 12.84, 30.77], [4.89, 11.32, 30.32], [2.53, 11.31, 29.66], [0.13, 11.33, 28.97], [4.53, 12.83, 28.59], [1.36, 12.87, 27.79], [3.22, 11.37, 27.26], [5.67, 11.44, 26.39], [1.8, 11.39, 26.07], [3.28, 13.11, 25.81], [0.41, 0.8, 36.58], [4.99, 14.38, 36.25], [2.53, 14.37, 35.82], [0.14, 14.37, 34.98], [4.48, 0.8, 34.66], [1.49, 0.8, 33.81], [3.2, 14.38, 33.41], [5.59, 14.37, 32.69], [1.82, 14.38, 32.05], [3.57, 0.8, 31.69], [0.5, 0.79, 30.8], [4.88, 14.34, 30.39], [2.51, 14.33, 29.75], [0.08, 14.34, 29.07], [4.51, 0.78, 28.7], [1.36, 0.78, 27.91], [3.15, 14.41, 27.53], [5.51, 14.39, 26.68], [1.5, 14.6, 26.04], [3.48, 0.84, 25.91], [0.41, 3.82, 36.58], [4.99, 2.31, 36.25], [2.53, 2.3, 35.82], [0.14, 2.31, 34.98], [4.48, 3.82, 34.66], [1.49, 3.82, 33.81], [3.2, 2.31, 33.41], [5.59, 2.31, 32.69], [1.82, 2.31, 32.05], [3.57, 3.82, 31.69], [0.5, 3.84, 30.81], [4.89, 2.33, 30.39], [2.52, 2.33, 29.78], [0.11, 2.3, 29.09], [4.59, 3.84, 28.63], [1.39, 3.84, 27.92], [3.17, 2.32, 27.55], [5.6, 2.26, 26.73], [1.8, 2.27, 26.37], [3.41, 3.86, 25.97], [0.41, 6.83, 36.58], [4.99, 5.32, 36.25], [2.53, 5.32, 35.82], [0.14, 5.32, 34.98], [4.48, 6.83, 34.66], [1.49, 6.83, 33.81], [3.2, 5.32, 33.41], [5.59, 5.32, 32.69], [1.82, 5.32, 32.05], [3.57, 6.83, 31.69], [0.51, 6.86, 30.74], [4.9, 5.36, 30.35], [2.54, 5.38, 29.72], [0.12, 5.36, 29.02], [4.6, 6.84, 28.55], [1.42, 6.84, 27.68], [3.17, 5.34, 27.47], [5.82, 5.06, 26.08], [1.84, 5.34, 25.96], [3.71, 6.7, 25.74]], "largest_force_eV_per_A": 0.1}, "notes_on_the_results": {"warnings": ["The slab of SiC carries a field, by which its levels are put 0.23 eV lower at the interface than in its middle. The values are less sure for that.", "Alone, the slab of SiC has states deep in its gap, as a face that isn't fully reconstructed does. Its bare levels, the dipole and the work may therefore be far from a real surface's, and so may the line-up where the crystals hardly bond."]}, "run_times": ["structure search with the learned potential PET-MAD and D3 (268 atoms): 919 s on 16 vCPUs (Intel Xeon).", "r²SCAN+rVV10 potentials and edges of a bulk crystal in our DFT code (12 atoms): 10 s on 16 vCPUs (AMD EPYC).", "HSE06 band edges of a bulk crystal in our DFT code (12 atoms): 13 s on 16 vCPUs (Intel Xeon).", "r²SCAN+rVV10 relaxation of a slab in our DFT code, 7 runs (100 to 268 atoms): 163 to 3,803 s each on 16 vCPUs (Intel Xeon).", "r²SCAN+rVV10 single point of a slab in our DFT code, 7 runs (100 to 268 atoms): 66 to 1,240 s each on 16 vCPUs (AMD EPYC, Intel Xeon)."]}